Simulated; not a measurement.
{"series": "Adsorption of aromatic rings on α-cristobalite SiO₂(101) with 2.4 OSiMe₃ and 2.4 OH per nm²", "what_changes": "the ring", "about": "These values are gathered from the members' own records, and the series may have further members that aren't given here. A pair of members is compared in the methods that have both. The methods disagree on it if two put it in opposite orders, each by more than any stated margin, and it's otherwise too close to tell if one is within that margin. Signs are counted likewise. A percentage is null where the mean size is within the margin. Agreement between methods doesn't show that they're right.", "quantities": [{"quantity": "adsorption energy, in eV", "methods_and_checks": ["Plane-wave PAW DFT, with one adsorbate in a periodic slab's cell. A learned potential proposed the poses, r²SCAN+rVV10 relaxed the best, and the other functionals took its lowest structure, which they relaxed again on metals and left as it was elsewhere, so another form may be lower in them. Each value is for the lowest structure found in which the adsorbate stays whole, counted from the clean slab and the free adsorbate, and is negative for binding. A member that reacted in every start, or in effect in its lowest structure, is missing. Reactions weren't searched for and no barrier was calculated, so a member with no remark on a lower product may be only metastable too. Members can also differ in their cell, as each one's coverage shows, and unlike surfaces in their slab's thickness and in how fully they're ended."], "members": [{"member": "C6H6", "note": "0.6 per nm²; no bond to the surface, reaching below the outermost atoms; its class is unchecked against measurements", "r²SCAN+rVV10": -0.49, "rev-vdW-DF2": -0.45, "RPBE-D3": -0.5, "HSE06-D3": -0.56, "ωB97M-V": -0.55}, {"member": "pyridine", "note": "0.6 per nm²; hydrogen-bonded, reaching below the outermost atoms; its class is unchecked against measurements", "r²SCAN+rVV10": -0.79, "rev-vdW-DF2": -0.76, "RPBE-D3": -0.73, "HSE06-D3": -0.85, "ωB97M-V": -0.8}, {"member": "pyrrole", "note": "0.6 per nm²; hydrogen-bonded, reaching below the outermost atoms; its class is unchecked against measurements", "r²SCAN+rVV10": -0.63, "rev-vdW-DF2": -0.58, "RPBE-D3": -0.6, "HSE06-D3": -0.66, "ωB97M-V": -0.66}, {"member": "thiophene", "note": "0.6 per nm²; no bond to the surface, reaching below the outermost atoms; its class is unchecked against measurements", "r²SCAN+rVV10": -0.51, "rev-vdW-DF2": -0.46, "RPBE-D3": -0.47, "HSE06-D3": -0.58, "ωB97M-V": -0.57}, {"member": "imidazole", "note": "0.6 per nm²; hydrogen-bonded, reaching below the outermost atoms; its class is unchecked against measurements", "r²SCAN+rVV10": -0.87, "rev-vdW-DF2": -0.81, "RPBE-D3": -0.74, "HSE06-D3": -0.88, "ωB97M-V": -0.89}, {"member": "triazole", "note": "0.6 per nm²; hydrogen-bonded, reaching below the outermost atoms; its class is unchecked against measurements; its own record has a doubt", "r²SCAN+rVV10": -0.9, "rev-vdW-DF2": -0.86, "RPBE-D3": -0.77, "HSE06-D3": -0.91, "ωB97M-V": -0.92}, {"member": "benzotriazole", "note": "0.6 per nm²; hydrogen-bonded, reaching below the outermost atoms; its class is unchecked against measurements; its own record has a doubt", "r²SCAN+rVV10": -1.04, "rev-vdW-DF2": -0.97, "RPBE-D3": -0.88, "HSE06-D3": -1.04, "ωB97M-V": -1.08}], "agreement": {"margin": 0.05, "all methods": {"on_each_member's_sign": {"agree": 7, "disagree": 0}, "on_each_pair's_order": {"agree": 17, "disagree": 0, "too_close_to_tell": 4}}, "rev-vdW-DF2 against r²SCAN+rVV10": {"on_each_member's_sign": {"agree": 7, "disagree": 0}, "on_each_pair's_order": {"agree": 18, "disagree": 0, "too_close_to_tell": 3}, "mean_difference": 0.0486, "mean_absolute_difference_as_percent_of_the_mean_size": 6.5, "mean_absolute_difference_in_changes_between_members_as_percent_of_their_mean_size": 6.4}, "RPBE-D3 against r²SCAN+rVV10": {"on_each_member's_sign": {"agree": 7, "disagree": 0}, "on_each_pair's_order": {"agree": 17, "disagree": 0, "too_close_to_tell": 4}, "mean_difference": 0.0771, "mean_absolute_difference_as_percent_of_the_mean_size": 10.7, "mean_absolute_difference_in_changes_between_members_as_percent_of_their_mean_size": 30.0}, "HSE06-D3 against r²SCAN+rVV10": {"on_each_member's_sign": {"agree": 7, "disagree": 0}, "on_each_pair's_order": {"agree": 18, "disagree": 0, "too_close_to_tell": 3}, "mean_difference": -0.0357, "mean_absolute_difference_as_percent_of_the_mean_size": 4.8, "mean_absolute_difference_in_changes_between_members_as_percent_of_their_mean_size": 14.2}, "ωB97M-V against r²SCAN+rVV10": {"on_each_member's_sign": {"agree": 7, "disagree": 0}, "on_each_pair's_order": {"agree": 19, "disagree": 0, "too_close_to_tell": 2}, "mean_difference": -0.0343, "mean_absolute_difference_as_percent_of_the_mean_size": 4.6, "mean_absolute_difference_in_changes_between_members_as_percent_of_their_mean_size": 9.4}}}]}